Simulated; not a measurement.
{"film": "amorphous In₂O₃ (in cells of 150 atoms)", "defect": "an oxygen vacancy", "series": "Oxygen vacancies in amorphous In₂O₃ (in cells of 150 atoms), from site to site", "method": "Plane-wave PAW DFT in our DFT code, at the one k-point (¼, ¼, ¼) and at the film's own fixed lattice. r²SCAN found the structures, with the middle of a smooth cutoff at 330 eV in the searches and then at 540 eV. HSE06, DD-PBE0 and HISS are single points at those structures, at 510 eV. DD-PBE0 has 1/ε∞ = 0.238 of exact exchange, by the film's calculated ε∞, and HISS is a double range-separated hybrid. An even number of electrons was relaxed without spin, and then tested for a lower magnetic state in r²SCAN, but in the hybrids only at saddles with a narrow gap. \"HSE06, relaxed\" is no single point, but has each structure converged again in HSE06. At each charge DFT relaxed starting structures about the site, and for a full shell that stayed there a learned potential proposed more. The lowest form at the site was taken, which needn't be the lowest in the cell. Where hops were searched, it then settled, step by step, into any lower minimum that it reaches with its electrons kept, either over less than 0.2 eV or, if that minimum is no hop away, by a way no higher than its lowest hop. Values are for the settled form unless they say otherwise. A vacancy lies at that O site of the perfect film which is left over when all O are matched to those by the least movement, so it can move while trapped electrons stay on some of the same metals. An ionised one often settles at another site, and its main level then includes that move. Annealing, which wasn't done, would let an ionised one find lower sites and the glass close up further about it, and so raise its levels. Where no other start held two electrons, some moved metals or an O by 1 to 3 Å to make room for them, and how fast such a form arises is unknown. A hop moves an O or H by over 1.5 Å to another site, or changes what an H is bonded to. It keeps any trapped electrons at every minimum and saddle on its way, and in r²SCAN has a barrier back of at least 0.15 eV. Its barrier is r²SCAN's highest saddle over the start, with no zero-point energy or correction for images. Where it has several, those within 0.1 eV of that one were tested too, and some lower ones, as where its prefactor is large. Its rate adds the waiting time over any of them that lengthens the wait by a quarter or more in some method. An untested one may still be the slowest. A rate is along that one way, and counts no time in any minimum but the start. A hop's end may fall further. A single hop may be undone, so these aren't the activation energies of diffusion. Climbing-image nudged elastic bands (NEBs) ran towards the likeliest neighbouring minima. A saddle was sought at each hump, and any that converged was relaxed down both sides, until saddles, or NEBs with no hump, joined the two ends, or a few rounds had run. The lowest hops found are given, with each sort of end in turn. Rates are from harmonic transition-state theory with quantum modes and no thermal expansion, times Skodje and Truhlar's tunnelling factor for a parabolic barrier. A prefactor is one saddle's rate divided by exp(−barrier/kT), so it includes the zero-point energy, which the barrier leaves out. Every method's rate has r²SCAN's prefactor, in which any other mode within 15 cm⁻¹ of zero counts as 15. The modes are the whole cell's, at the lower cutoff. Structures and charges are r²SCAN's. A metal counts as bonded to O and to H within 2.65 and 2.45 Å for In. A bond to O is broken or made if it passes that by 0.15 Å on both sides. Coordinates are in Å from the O, the vacant site, the H or the middle of two H.", "film's_making": "The film is modelled by 6 cubic and periodic cells of 150 atoms, with no surface and no hydrogen of their own. They're fully oxidised (In at +3), so no cation dopes them, and they have no carriers. A learned potential cooled each from a melt, at 30 K/ps from 1,900 to 700 K, at no pressure. 6 more of this film's cells were dropped for beginning to crystallise. r²SCAN relaxed the cells to zero pressure, though a cube keeps a shear stress, mostly of 1 to 2 GPa, and aged them: it put a vacancy (neutral, and +2) or a proton at each O, or a hydride beside each metal atom, relaxed, undid that and relaxed again, and kept forms that were over 0.04 eV lower with no O–O or metal–metal bond. A wider search can still find lower ones. A sputtered or ALD film isn't made so, and its structure may differ.", "known_errors": "A random sample of defects was repeated, across some tens of amorphous oxides of In or Sn with various other cations. At the same structures, 55 r²SCAN barriers differed in VASP by 0.04 eV (root mean square; 5% of their mean). Against the RPA at the same structures, 227 barriers differed by 14% of their mean in r²SCAN, 8% in HSE06, 7% in DD-PBE0 and 18% in HISS (root mean squares). On average r²SCAN's were 7% lower, and HISS's 7% higher. The following tests are of the same methods in amorphous In–Ga–Zn oxides, and not in this film. At 34 sites r²SCAN's search was repeated with twice the effort and another seed. Of their 50 lowest barriers, 37 stayed within 0.05 eV. The rest moved by a median of 24%, and three several-fold, mostly as the defect began in another form. At the full cutoff and with opposite finite differences, 12 hops' r²SCAN prefactors moved by 0.08 of a decade (root mean square; 20%), but the harmonic approximation itself wasn't tested. Converged again in cells eight times as large, in r²SCAN at the lower cutoff, 61 barriers moved by 0.10 eV (root mean square; 12% of their mean), and most where the defect rearranges the film widely. Nine more had saddles whose filled level lay over r²SCAN's conduction edge or within 0.3 eV of it, and at least four of those ionised. Even with their electrons kept at the defect, the nine fell by 25% on average (17% in HSE06 at those structures), and two by over 75%. ", "lab_check": "Nothing that this method gives for defects in this film has been checked against measurements. Against six measured amorphous oxides with Sn or Mg, HSE06's gaps were on average 31% too narrow, and HISS's and DD-PBE0's 12 and 15% off (root mean squares). What follows is of the same method in oxides of In, Ga and Zn alone. We found no measured barrier or rate that is known to be this defect's, so these values are unchecked. Models of films' anneals and transistors' drift that were built on like calculations have missed their tests against measurements.", "cell": {"atoms": "In60 O90", "side_Å": 12.61, "film's_density_g/cm³": 7.01}, "site": "cell 2, site 144 (In3), an O that was chosen at random, apart from its cell's others", "charges": [{"charge": "+2", "start": {"vacant_O_site_in_the_perfect_film,_which_isn't_the_chosen_one": {"its_metals_(and_how_many_O_each_has)": "In at 2.15 Å (5 O), In at 2.17 Å (6 O), In at 2.22 Å (6 O), In at 2.24 Å (5 O)", "Bader_charge_e": -1.28, "electron's_potential_energy_over_the_mean_at_O_eV": -0.25}}, "search": "27 relaxations at neighbouring places, 69 NEBs and 60 saddles", "hops": [{"hop": "the vacancy moves", "saddles_on_the_way": 3, "film's_change": {"furthest_move": "O by 2.46 Å", "move_over_0.5_Å": "8 O and 2 In", "bonds_broken": "11 In–O", "bonds_made": "11 In–O"}, "saddle": {"its_unstable_mode_moves_most": "O", "moving_O's_metals": "In at 2.02 Å (5 O), In at 2.04 Å (5 O), In at 2.53 Å (5 O)", "atoms_within_3.5_Å_of_the_moving_O_xyz": "O 0.00 0.00 0.00; In 0.13 -0.83 1.84; In 1.53 -0.25 -1.32; In -1.58 -1.23 -1.53; O -0.05 -0.53 -2.68; O -2.68 0.46 -0.98; O -1.94 -0.79 2.15; In -0.13 3.06 0.73; O -1.64 2.15 1.74; O 1.85 2.57 0.75; O 0.33 -2.92 1.45; O 2.69 -1.86 -0.42; O 2.15 -0.60 2.48; In -3.26 0.35 1.02; O 2.64 1.52 -1.68", "imaginary_wavenumber_cm⁻¹": 80}, "end": {"metals_about_the_emptied_site": "In4"}, "end_over_the_start_eV": {"r²SCAN": -0.36, "HSE06": -0.38, "DD-PBE0": -0.38, "HISS": -0.5}, "barrier_eV": {"r²SCAN": 0.66, "HSE06": 0.6, "DD-PBE0": 0.6, "HISS": 0.54}, "barrier's_range_across_methods": {"eV": 0.12, "percent_of_their_mean": 21}, "zero-point_change_eV": 0.01, "other_saddles_that_slow_it": [{"over_r²SCAN's_highest_eV": {"r²SCAN": -0.04, "HSE06": 0.05, "DD-PBE0": 0.05, "HISS": 0.15}, "imaginary_wavenumber_cm⁻¹": 75, "zero-point_change_eV": -0.02, "prefactor_THz": {"100 °C": 18.0, "250 °C": 17.0, "400 °C": 17.0}}], "rates": {"100 °C": {"prefactor_THz": 4.2, "log10_of_the_rate_per_second": {"r²SCAN": 3.7, "HSE06": 4.2, "DD-PBE0": 4.2, "HISS": 3.9}, "range_in_decades": 0.5}, "250 °C": {"prefactor_THz": 4.7, "log10_of_the_rate_per_second": {"r²SCAN": 6.2, "HSE06": 6.6, "DD-PBE0": 6.6, "HISS": 6.5}, "range_in_decades": 0.4}, "400 °C": {"prefactor_THz": 4.9, "log10_of_the_rate_per_second": {"r²SCAN": 7.7, "HSE06": 8.0, "DD-PBE0": 8.0, "HISS": 8.0}, "range_in_decades": 0.3}}, "notes": ["At the end, relaxing in HSE06 led to another structure, with a move of 0.6 Å, so that has no value.", "Its rates count the other saddle given too, while the barrier and the prefactor beside them are those of r²SCAN's highest alone. A height over it is from single points at both saddles, as the search left them, with spin tested only at a narrow gap."]}, {"hop": "the vacancy moves", "saddles_on_the_way": 4, "film's_change": {"furthest_move": "O by 2.66 Å", "move_over_0.5_Å": "10 O", "bonds_broken": "9 In–O", "bonds_made": "11 In–O"}, "saddle": {"its_unstable_mode_moves_most": "O", "moving_O's_metals": "In at 2.07 Å (5 O), In at 2.08 Å (5 O), In at 2.47 Å (7 O)", "atoms_within_3.5_Å_of_the_moving_O_xyz": "O 0.00 0.00 0.00; In 1.57 0.15 1.34; In -1.70 1.09 -0.49; In 1.51 0.91 -1.73; O -2.05 -0.69 -1.61; O 1.82 -1.22 -1.64; O -0.49 2.41 -1.52; O -1.93 1.43 1.67; In -0.07 -1.63 -2.46; O 1.82 -1.91 1.39; In -1.67 -0.55 2.46; O 2.97 0.76 -0.08; In -1.80 -2.51 -0.13; O 1.05 1.95 2.34; O -0.18 0.39 -3.23; O -1.36 -2.55 1.89; O -0.14 -3.27 -1.17", "imaginary_wavenumber_cm⁻¹": 139}, "end": {"metals_about_the_emptied_site": "In3"}, "end_over_the_start_eV": {"r²SCAN": 0.19, "HSE06": 0.13, "DD-PBE0": 0.14, "HISS": 0.05}, "barrier_eV": {"r²SCAN": 0.99, "HSE06": 0.9, "DD-PBE0": 0.91, "HISS": 0.81}, "barrier's_range_across_methods": {"eV": 0.18, "percent_of_their_mean": 20}, "zero-point_change_eV": 0.03, "rates": {"100 °C": {"prefactor_THz": 0.6, "log10_of_the_rate_per_second": {"r²SCAN": -1.5, "HSE06": -0.3, "DD-PBE0": -0.5, "HISS": 0.9}, "range_in_decades": 2.4}, "250 °C": {"prefactor_THz": 0.74, "log10_of_the_rate_per_second": {"r²SCAN": 2.4, "HSE06": 3.2, "DD-PBE0": 3.1, "HISS": 4.1}, "range_in_decades": 1.7}, "400 °C": {"prefactor_THz": 0.81, "log10_of_the_rate_per_second": {"r²SCAN": 4.5, "HSE06": 5.2, "DD-PBE0": 5.1, "HISS": 5.9}, "range_in_decades": 1.3}}}, {"hop": "the vacancy moves", "saddles_on_the_way": 2, "film's_change": {"furthest_move": "O by 2.64 Å", "move_over_0.5_Å": "7 O", "bonds_broken": "5 In–O", "bonds_made": "6 In–O"}, "saddle": {"its_unstable_mode_moves_most": "O", "moving_O's_metals": "In at 2.07 Å (5 O), In at 2.10 Å (5 O), In at 2.11 Å (5 O)", "atoms_within_3.5_Å_of_the_moving_O_xyz": "O 0.00 0.00 0.00; In -0.80 -0.26 1.89; In -1.46 1.25 -0.84; In 1.01 -1.63 -0.90; O -2.25 1.28 1.07; O 2.08 -0.16 -1.99; O -0.41 0.99 -2.68; O 0.92 -1.34 2.48; In 1.87 2.43 0.80; O -0.17 -3.22 -0.48; O 2.73 -1.76 0.23; O -0.11 3.15 1.14", "imaginary_wavenumber_cm⁻¹": 48}, "end": {"metals_about_the_emptied_site": "In4"}, "end_over_the_start_eV": {"r²SCAN": 1.0, "HSE06": 1.06, "DD-PBE0": 1.06, "HISS": 1.18}, "barrier_eV": {"r²SCAN": 1.27, "HSE06": 1.27, "DD-PBE0": 1.27, "HISS": 1.31}, "barrier's_range_across_methods": {"eV": 0.04, "percent_of_their_mean": 3}, "zero-point_change_eV": 0.01, "other_saddles_that_slow_it": [{"over_r²SCAN's_highest_eV": {"r²SCAN": -0.01, "HSE06": 0.01, "DD-PBE0": 0.0, "HISS": 0.02}, "imaginary_wavenumber_cm⁻¹": 96, "zero-point_change_eV": 0.0, "prefactor_THz": {"100 °C": 1.8, "250 °C": 1.9, "400 °C": 1.9}}], "rates": {"100 °C": {"prefactor_THz": 2.5, "log10_of_the_rate_per_second": {"r²SCAN": -5.1, "HSE06": -5.2, "DD-PBE0": -5.2, "HISS": -5.8}, "range_in_decades": 0.7}, "250 °C": {"prefactor_THz": 2.7, "log10_of_the_rate_per_second": {"r²SCAN": -0.1, "HSE06": -0.2, "DD-PBE0": -0.2, "HISS": -0.7}, "range_in_decades": 0.5}, "400 °C": {"prefactor_THz": 2.8, "log10_of_the_rate_per_second": {"r²SCAN": 2.6, "HSE06": 2.5, "DD-PBE0": 2.5, "HISS": 2.2}, "range_in_decades": 0.4}}, "notes": ["At the saddle, relaxing in HSE06 led to another structure, with a move of 0.6 Å, so that has no value.", "Its rates count the other saddle given too, while the barrier and the prefactor beside them are those of r²SCAN's highest alone. A height over it is from single points at both saddles, as the search left them, with spin tested only at a narrow gap."]}], "notes": ["At the start, relaxing in HSE06 led to another structure, with a move of 0.6 Å, so that has no value."]}, {"charge": "0", "start": {"vacant_O_site_in_the_perfect_film": {"its_metals_(and_how_many_O_each_has)": "In at 2.08 Å (5 O), In at 2.09 Å (5 O), In at 2.13 Å (5 O)", "Bader_charge_e": -1.28, "electron's_potential_energy_over_the_mean_at_O_eV": -0.25}, "trapped_electrons": {"of_the_highest_filled_level": "In with 4 O has 17% (and gains 0.56 e), In with 5 O has 9% (and gains 0.30 e)", "closest_of_those_metals": "In–In at 2.88 Å, against 3.14 in the perfect film"}}, "search": "16 relaxations at neighbouring places, 12 NEBs and 10 saddles", "ionising": "It can give electrons to the conduction band. In r²SCAN the lowest such way found has its top 0.04 eV over the start. That is only an upper bound, and has no rate, since the band lies well over its true edge at this k-point.", "hops": "None with a converged saddle and its electrons trapped all the way was found within about 3.5 eV, which doesn't show that there is none.", "notes": ["The search went on past any minimum in which its electrons stayed on the same two metals, or in the same lone pair of a Sn, Sb or Ge, and counted that as its own site."]}], "note_on_the_runs": "A run of rough relaxations has up to four, with the time of all and the steps of the longest.", "run_times": ["rough r²SCAN relaxations of a search, in our DFT code, 15 runs (149 atoms): 90 to 1,387 s each on 4 vCPUs (AMD EPYC, Intel Xeon).", "rough r²SCAN bands, with their saddles and descents, in our DFT code, 81 runs (149 atoms): 105 to 2,687 s each on 4 vCPUs (AMD EPYC, Intel Xeon).", "r²SCAN saddle search and single point, in our DFT code, 4 runs (149 atoms): 174 to 502 s each on 8 vCPUs (AMD EPYC, Intel Xeon).", "single points in HSE06, DD-PBE0, HISS, with the search for lower states, in our DFT code, 6 runs (149 atoms): 36 to 60 s each on one H100.", "HSE06 saddle search and single point, in our DFT code, 3 runs (149 atoms): 26 to 93 s each on one H100.", "r²SCAN relaxation and single point, in our DFT code, 3 runs (149 atoms): 159 to 332 s each on 8 vCPUs (AMD EPYC, Intel Xeon).", "HSE06 relaxation and single point, in our DFT code, 3 runs (149 atoms): 22 to 31 s each on one H100.", "the whole cell's rough r²SCAN force constants, by finite differences, in our DFT code, 6 runs (149 atoms): 139 to 187 s each on one H100.", "single points in r²SCAN, HSE06, DD-PBE0, HISS, with the search for lower states, in our DFT code, 4 runs (149 atoms): 38 to 45 s each on one H100."]}